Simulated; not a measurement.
{"material": "I4/mcm Zr₂Ni(110) on Fm-3m ThO₂(111)", "family": "metals on semiconductors and insulators", "design": {"substrate": "ThO2", "film": "Zr2Ni", "fit": 1}, "method": "One abrupt interface between two stoichiometric slabs in vacuum, at 0 K, with the film strained to the substrate. Each crystal was relaxed beforehand in r²SCAN+rVV10 in VASP. The learned potential PET-MAD ranked its faces and endings, and with D3 chose the arrangement, and but for a ferromagnet set the film's thinning and inner displacements and each slab's far face, which DFT holds as they are. r²SCAN+rVV10 in our DFT code (PAW, 480 eV, dipole correction) relaxed up to 6 Å on each side of the interface, and the same atoms of each slab alone, for up to three pairs of endings. The values are those of the pair with the highest work of separation less what its two cuts cost in the potential. Band edges are those of the unstrained bulk crystals in HSE06, plus any spin–orbit shift from r²SCAN in VASP, lined up by the atoms' potentials in each slab's middle, and followed to the interface along any field there.", "check_against_measurements": {"summary": "The barriers were compared with published measurements on 249 pairs, whatever face was measured and with a pair's two barriers related by its measured gap, and were 0.45 eV off for electrons and 0.53 for holes (root mean square), with the largest misses on wide gaps. Their differences between two substrates under one metal beat predicting none, though for electrons only narrowly without the gaps of over 5 eV, but those between two metals on one substrate didn't: they were 0.44 eV off against 0.38, though 70% of those measured at 0.2 eV or more had the right sign. The works were compared with those of 62 pairs, mostly from liquid drops on ceramics or glass and then raised by 28% (the median by which the solid metals' calculated surface energies exceed their liquids' measured surface tensions), and were 0.76 J/m² too high on average, most of all on nitrides, SiC and diamond, and their differences were worse than predicting none (1.04 against 0.54 J/m²). The dipole is unchecked. Where two metals' barriers were calculated to differ by 0.65 eV or more, the measured difference was typically a third of that, so a ranking of metals is the calculation's, and may not hold in real contacts. The 25 electron barriers that were calculated at 0.6 eV or less, with 1.5 eV or more for holes, were 0.5 eV too low on average. About a fifth of the library was added after this comparison: most of its magnets, ordered alloys and semimetals, every crystal of over 24 atoms, and those with Pr, Nd or a noble gas. Eleven electron barriers with those metals, seven of them Cr's, were then 0.77 eV off, or 0.43 without Cr on BN, which was 2.2 eV too low. Three more were stopped unfinished.", "properties": {"electron barrier": {"bar": "missed, with an error in a change of substrate of 0.63 eV, against a bar of 0.40 and 1.31 for predicting no change", "least_change_taken_as_resolved": "0.65 eV"}, "hole barrier": {"bar": "missed, with an error in a change of substrate of 0.80 eV, against a bar of 0.40 and 1.71 for predicting no change", "least_change_taken_as_resolved": "0.8 eV"}}, "failed": {"a barrier's change between two metals on one substrate": "an error of 0.44 eV, against a bar of 0.40 and 0.38 for predicting no change", "work of separation": "an error in a change of 1.04 J/m², against a bar of 0.45 and 0.54 for predicting no change"}}, "known_limit": "Against measurements of liquid metals on crystals with a gap, this method's works of separation did worse than predicting no change. They are those of ideal, clean faces, and can be many times the measured ones, above all on diamond, SiC and nitrides. Where a line on other endings gives only their values, their warnings weren't printed. Such an ending may have a field, charge in its bands, next to no gap or rearranged atoms, as about half of those in a test of junctions did. Our DFT code often warns that a k-mesh, which is shifted off Γ, lacks the crystal's symmetry. For 107 bulk crystals with that warning, the HSE06 gaps were within 0.1 eV of VASP's. Its effect on the slabs is untested.", "warnings": ["Nothing tests whether the two crystals would react, or whether this interface could be grown. Other faces, endings or oxygen contents can give very different values."], "substrate": {"formula": "ThO2", "space_group": "Fm-3m", "lattice_lengths_A": [5.59, 5.59, 5.59], "face": "(111)", "cells_in_the_ending": 1, "outer_planes_before_relaxing": "O, Th at 0.8 Å, O at 1.6 Å", "hse06_gap_eV": 6.03, "spin_orbit_coupling_included": true, "bare_ionisation_energy_eV": 6.94, "bare_electron_affinity_eV": 0.91}, "film": {"formula": "Zr2Ni", "space_group": "I4/mcm", "lattice_lengths_A": [6.451, 6.451, 5.235], "face": "(110)", "cells_in_the_ending": 1, "outer_planes_before_relaxing": "Zr₂, Zr at 1.5 Å, Ni₂ at 2.3 Å", "bare_work_function_eV": 3.48}, "fit": "4 cells of Zr₂Ni(110) on 7 of ThO₂(111), with [1-11] along [2-31], in 94.7 Å² and 198 atoms; the film is strained by −0.1% and −0.7% in the plane and +0.7% along its normal", "values": {"electron_barrier_eV": 1.48, "hole_barrier_eV": 4.56, "work_of_separation_J_per_m2": 1.65, "shortest_distance_across_A": 2.16, "interface_dipole_eV": 1.1}, "standard_errors": {}, "definitions": {"electron_barrier_eV": "The substrate's conduction edge less the Fermi level.", "hole_barrier_eV": "The Fermi level less the substrate's valence edge.", "work_of_separation_J_per_m2": "The energy to part the interface into two relaxed slabs, with the film still strained.", "shortest_distance_across_A": "The shortest distance between an atom of the substrate and one of the film.", "interface_dipole_eV": "How far joining raises the film's levels against the substrate's, from where a common vacuum level puts them."}, "search": ["the learned potential PET-MAD, with D3's dispersion, relaxed 32 placings of 2 pairs of endings, and has a work of separation of 1.62 J/m² for this one", "ThO₂ ends, before relaxing and in one cell of its face, in O, Th at 0.8 Å, O at 1.6 Å", "Zr₂Ni ends, before relaxing and in one cell of its face, in Zr₂, Zr at 1.5 Å, Ni₂ at 2.3 Å"], "other_endings": ["in the same DFT with Zr₂Ni ending in Zr, Ni₂ at 0.8 Å, Zr at 1.6 Å, which ranks 0.45 J/m² behind: electron barrier 1.78 eV, hole barrier 4.25 eV, dipole +0.91 eV and work of separation 1.20 J/m²"], "bonding": "shortest distance across 2.16 Å (Zr–O, the film's atom first); contacts within 1.17 times their covalent radii and 0.7 Å of both atoms' shortest: Zr–O 11.6 per nm² at 2.16–2.57 Å, Zr–Th 1.1 per nm² at 4.20 Å", "structure": {"cell_A": [[-1.976, 10.269, 0.0], [-7.905, -6.846, 0.0], [0.0, 0.0, 44.8]], "symbols": "O Th O O Th O O Th O O Th O O Th O O Th O O Th O O Th O O Th O O Th O O Th O O Th O O Th O O Th O O Th O O Th O O Th O O Th O O Th O O Th O O Th O O Th O O Th O O Th O O Th O O Th O O Th O O Th O O Th O O Th O O Th O O Th O O Th O O Th O O Th O O Th O O Th O O Th O O Th O O Th O O Th O O Th O Zr Ni Ni Zr Zr Zr Zr Ni Ni Zr Zr Zr Zr Ni Ni Zr Zr Zr Zr Ni Ni Zr Zr Zr Zr Ni Ni Zr Zr Zr Zr Ni Ni Zr Zr Zr Zr Ni Ni Zr Zr Zr Zr Ni Ni Zr Zr Zr Zr Ni Ni Zr Zr Zr Zr Ni Ni Zr Zr Zr Zr Ni Ni Zr Zr Zr Zr Ni Ni Zr Zr Zr", "substrate_atoms": 126, "positions_from_the_learned_potential_A": [[-5.93, -3.42, 6.56], [-3.96, -2.28, 7.3], [-5.93, -1.14, 8.14], [-3.95, -2.28, 9.65], [-5.93, -1.14, 10.47], [-5.93, -3.42, 11.28], [-5.93, -1.14, 12.9], [-5.93, -3.42, 13.7], [-3.95, -2.28, 14.51], [-5.93, -3.42, 16.12], [-3.95, -2.28, 16.93], [-5.93, -1.14, 17.74], [-3.96, -2.3, 19.39], [-5.91, -1.15, 20.14], [-5.96, -3.48, 20.97], [-5.82, -1.28, 22.59], [-5.97, -3.46, 23.32], [-3.29, -2.25, 24.89], [-7.91, 0.0, 6.56], [-5.93, 1.14, 7.3], [-7.91, 2.28, 8.14], [-5.93, 1.14, 9.65], [-7.91, 2.28, 10.47], [-7.9, -0.0, 11.28], [-7.9, 2.28, 12.9], [-7.9, -0.0, 13.7], [-5.93, 1.14, 14.51], [-7.9, -0.0, 16.12], [-5.93, 1.14, 16.93], [-7.9, 2.28, 17.74], [-5.93, 1.16, 19.39], [-7.88, 2.3, 20.18], [-7.86, -0.02, 21.03], [-7.96, 2.3, 22.6], [-7.94, 0.07, 23.38], [-5.94, 1.08, 24.01], [-3.96, 0.0, 6.56], [-1.98, 1.14, 7.3], [-3.95, 2.28, 8.14], [-1.98, 1.14, 9.65], [-3.95, 2.28, 10.47], [-3.95, -0.0, 11.28], [-3.95, 2.28, 12.9], [-3.95, -0.0, 13.7], [-1.98, 1.14, 14.51], [-3.95, -0.0, 16.12], [-1.98, 1.14, 16.93], [-3.95, 2.28, 17.74], [-1.99, 1.15, 19.38], [-3.97, 2.29, 20.17], [-3.97, 0.02, 20.99], [-3.84, 2.26, 22.71], [-3.99, -0.07, 23.37], [-2.1, 0.58, 24.6], [-5.93, 3.42, 6.56], [-3.96, 4.56, 7.3], [-5.93, 5.71, 8.14], [-3.95, 4.56, 9.65], [-5.93, 5.7, 10.47], [-5.93, 3.42, 11.28], [-5.93, 5.7, 12.9], [-5.93, 3.42, 13.7], [-3.95, 4.56, 14.51], [-5.93, 3.42, 16.12], [-3.95, 4.56, 16.93], [-5.93, 5.7, 17.74], [-3.96, 4.55, 19.38], [-5.92, 5.68, 20.17], [-5.89, 3.44, 21.13], [-5.93, 5.81, 22.7], [-5.88, 3.41, 23.63], [-3.92, 4.75, 24.37], [-0.0, 0.0, 6.56], [-7.91, 4.56, 7.3], [-7.91, -4.56, 8.14], [-7.9, 4.56, 9.65], [-7.91, -4.56, 10.47], [-1.98, 10.27, 11.28], [-7.9, -4.56, 12.9], [-1.98, 10.27, 13.7], [-7.9, 4.56, 14.51], [-1.98, 10.27, 16.12], [-7.9, 4.56, 16.93], [-7.9, -4.56, 17.74], [-7.88, 4.54, 19.39], [-7.91, -4.57, 20.11], [-0.01, 0.03, 20.96], [-7.95, -4.56, 22.61], [-0.05, 0.05, 23.31], [-7.99, 4.37, 24.41], [-1.98, 3.42, 6.56], [-7.91, -2.28, 7.3], [-1.98, 5.71, 8.14], [-7.9, -2.28, 9.65], [-1.98, 5.7, 10.47], [-1.98, 3.42, 11.28], [-1.98, 5.7, 12.9], [-1.98, 3.42, 13.7], [-7.9, -2.28, 14.51], [-1.98, 3.42, 16.12], [-7.9, -2.28, 16.93], [-1.98, 5.7, 17.74], [-7.9, -2.28, 19.37], [-1.96, 5.72, 20.11], [-1.97, 3.46, 20.98], [-1.97, 5.75, 22.58], [-1.97, 3.51, 23.3], [-7.9, -2.26, 24.03], [-3.96, 6.85, 6.56], [-1.98, 7.99, 7.3], [-1.98, -1.14, 8.14], [-1.98, 7.99, 9.65], [-1.98, -1.14, 10.47], [-3.95, 6.85, 11.28], [-1.98, -1.14, 12.9], [-3.95, 6.85, 13.7], [-1.98, 7.99, 14.51], [-3.95, 6.85, 16.12], [-1.98, 7.99, 16.93], [-1.98, -1.14, 17.74], [-1.95, 7.99, 19.39], [-1.99, -1.14, 20.12], [-3.95, 6.82, 20.96], [-2.0, -1.18, 22.51], [-3.86, 6.88, 23.3], [-2.02, 8.3, 24.49], [-6.6, -3.48, 38.24], [-1.17, 4.22, 37.59], [-7.1, -0.92, 37.59], [-0.68, 1.65, 36.75], [-7.58, -2.36, 35.33], [-5.64, -4.61, 35.33], [-0.68, 1.65, 33.79], [-7.1, -0.92, 32.99], [-1.17, 4.22, 32.99], [-6.6, -3.48, 32.19], [-1.62, 2.78, 30.71], [-7.63, -6.34, 30.69], [-6.57, -3.39, 29.14], [-1.2, 4.28, 28.41], [-7.06, -0.9, 28.3], [-0.64, 1.67, 27.63], [-7.72, -2.34, 26.14], [-5.84, -4.82, 26.28], [-7.59, 1.65, 38.24], [-2.16, 9.35, 37.59], [-8.09, 4.22, 37.59], [-1.67, 6.79, 36.75], [-8.57, 2.77, 35.33], [-6.62, 0.53, 35.33], [-1.66, 6.79, 33.79], [-8.09, 4.22, 32.99], [-2.16, 9.35, 32.99], [-7.59, 1.65, 32.19], [-2.65, 7.9, 30.66], [-8.59, -1.17, 30.67], [-7.61, 1.59, 29.17], [-2.16, 9.28, 28.3], [-8.13, 4.17, 28.44], [-1.69, 6.74, 27.37], [-8.5, 2.55, 26.16], [-6.34, 0.72, 26.17], [-2.65, -0.06, 38.24], [-5.12, 0.8, 37.59], [-3.15, 2.51, 37.59], [-4.63, -1.77, 36.75], [-3.63, 1.06, 35.33], [-1.68, -1.18, 35.33], [-4.63, -1.77, 33.79], [-3.15, 2.51, 32.99], [-5.12, 0.8, 32.99], [-2.65, -0.06, 32.19], [-5.62, -0.65, 30.69], [-3.64, -2.89, 30.7], [-2.67, -0.16, 29.09], [-5.06, 0.76, 28.41], [-3.13, 2.54, 28.52], [-4.65, -1.68, 26.97], [-3.27, 1.29, 26.31], [-1.65, -1.2, 26.06], [-3.64, 5.07, 38.24], [-6.11, 5.93, 37.59], [-4.14, 7.64, 37.59], [-5.62, 3.36, 36.75], [-4.62, 6.19, 35.33], [-2.67, 3.95, 35.33], [-5.62, 3.36, 33.79], [-4.14, 7.64, 32.99], [-6.11, 5.93, 32.99], [-3.64, 5.07, 32.19], [-6.61, 4.5, 30.72], [-4.65, 2.23, 30.72], [-3.69, 5.14, 29.22], [-6.19, 5.98, 28.41], [-4.19, 7.65, 28.27], [-5.66, 3.36, 27.63], [-4.96, 6.19, 26.24], [-3.0, 4.15, 26.29]], "relaxed_positions_A": [[-5.93, -3.42, 6.56], [-3.96, -2.28, 7.3], [-5.93, -1.14, 8.14], [-3.95, -2.28, 9.65], [-5.93, -1.14, 10.47], [-5.93, -3.42, 11.28], [-5.93, -1.14, 12.9], [-5.93, -3.42, 13.7], [-3.95, -2.28, 14.51], [-5.93, -3.42, 16.12], [-3.95, -2.28, 16.93], [-5.93, -1.14, 17.74], [-3.95, -2.28, 19.35], [-5.92, -1.15, 20.13], [-5.93, -3.45, 20.95], [-5.88, -1.22, 22.53], [-5.93, -3.44, 23.36], [-3.3, -2.49, 24.91], [-7.91, 0.0, 6.56], [-5.93, 1.14, 7.3], [-7.91, 2.28, 8.14], [-5.93, 1.14, 9.65], [-7.91, 2.28, 10.47], [-7.9, 0.0, 11.28], [-7.9, 2.28, 12.9], [-7.9, 0.0, 13.7], [-5.93, 1.14, 14.51], [-7.9, 0.0, 16.12], [-5.93, 1.14, 16.93], [-7.9, 2.28, 17.74], [-5.93, 1.16, 19.36], [-7.9, 2.29, 20.2], [-7.88, -0.02, 20.98], [-7.98, 2.25, 22.61], [-7.88, -0.03, 23.37], [-5.94, 1.09, 24.0], [-3.96, 0.0, 6.56], [-1.98, 1.14, 7.3], [-3.95, 2.28, 8.14], [-1.98, 1.14, 9.65], [-3.95, 2.28, 10.47], [-3.95, 0.0, 11.28], [-3.95, 2.28, 12.9], [-3.95, 0.0, 13.7], [-1.98, 1.14, 14.51], [-3.95, 0.0, 16.12], [-1.98, 1.14, 16.93], [-3.95, 2.28, 17.74], [-1.98, 1.15, 19.35], [-3.98, 2.3, 20.17], [-3.96, 0.02, 20.95], [-3.98, 2.32, 22.57], [-3.99, -0.01, 23.33], [-2.09, 1.09, 24.08], [-5.93, 3.42, 6.56], [-3.96, 4.56, 7.3], [-5.93, 5.71, 8.14], [-3.95, 4.56, 9.65], [-5.93, 5.7, 10.47], [-5.93, 3.42, 11.28], [-5.93, 5.7, 12.9], [-5.93, 3.42, 13.7], [-3.95, 4.56, 14.51], [-5.93, 3.42, 16.12], [-3.95, 4.56, 16.93], [-5.93, 5.7, 17.74], [-3.96, 4.56, 19.35], [-5.93, 5.69, 20.18], [-5.96, 3.45, 21.04], [-5.88, 5.79, 22.61], [-5.91, 3.42, 23.55], [-3.95, 4.67, 24.4], [-0.0, 0.0, 6.56], [-7.91, 4.56, 7.3], [-7.91, -4.56, 8.14], [-7.9, 4.56, 9.65], [-7.91, -4.56, 10.47], [-1.98, 10.27, 11.28], [-7.9, -4.56, 12.9], [-1.98, 10.27, 13.7], [-7.9, 4.56, 14.51], [-1.98, 10.27, 16.12], [-7.9, 4.56, 16.93], [-7.9, -4.56, 17.74], [-7.91, 4.55, 19.35], [-7.91, -4.57, 20.14], [-0.02, 0.01, 20.98], [-7.91, -4.54, 22.54], [-0.03, 0.06, 23.39], [-7.95, 4.57, 24.11], [-1.98, 3.42, 6.56], [-7.91, -2.28, 7.3], [-1.98, 5.71, 8.14], [-7.9, -2.28, 9.65], [-1.98, 5.7, 10.47], [-1.98, 3.42, 11.28], [-1.98, 5.7, 12.9], [-1.98, 3.42, 13.7], [-7.9, -2.28, 14.51], [-1.98, 3.42, 16.12], [-7.9, -2.28, 16.93], [-1.98, 5.7, 17.74], [-7.9, -2.28, 19.34], [-1.97, 5.71, 20.14], [-1.98, 3.43, 20.97], [-1.96, 5.74, 22.56], [-1.97, 3.38, 23.36], [-7.93, -2.32, 24.04], [-3.96, 6.85, 6.56], [-1.98, 7.99, 7.3], [-1.98, -1.14, 8.14], [-1.98, 7.99, 9.65], [-1.98, -1.14, 10.47], [-3.95, 6.85, 11.28], [-1.98, -1.14, 12.9], [-3.95, 6.85, 13.7], [-1.98, 7.99, 14.51], [-3.95, 6.85, 16.12], [-1.98, 7.99, 16.93], [-1.98, -1.14, 17.74], [-1.96, 7.99, 19.36], [-1.98, -1.14, 20.15], [-3.93, 6.83, 20.93], [-2.02, -1.2, 22.53], [-3.85, 6.83, 23.33], [-2.1, 8.28, 24.5], [-6.64, -3.68, 38.32], [-1.21, 4.02, 37.68], [-7.14, -1.12, 37.67], [-0.72, 1.45, 36.83], [-7.62, -2.56, 35.41], [-5.67, -4.81, 35.41], [-0.71, 1.45, 33.88], [-7.14, -1.12, 33.07], [-1.21, 4.02, 33.07], [-6.64, -3.68, 32.28], [-1.67, 2.57, 30.74], [-7.66, -6.53, 30.77], [-6.58, -3.54, 29.16], [-1.19, 4.03, 28.48], [-7.05, -1.05, 28.3], [-0.57, 1.42, 27.67], [-7.71, -2.43, 26.19], [-5.89, -5.2, 26.24], [-7.63, 1.45, 38.32], [-2.2, 9.15, 37.68], [-8.13, 4.02, 37.67], [-1.71, 6.59, 36.83], [-8.61, 2.57, 35.41], [-6.66, 0.33, 35.41], [-1.7, 6.58, 33.88], [-8.13, 4.02, 33.07], [-2.2, 9.15, 33.07], [-7.63, 1.45, 32.28], [-2.7, 7.67, 30.77], [-8.6, -1.39, 30.77], [-7.57, 1.32, 29.32], [-2.21, 9.07, 28.52], [-8.13, 3.89, 28.57], [-1.83, 6.45, 27.74], [-8.6, 2.01, 26.45], [-6.1, 0.6, 26.16], [-2.69, -0.26, 38.32], [-5.16, 0.59, 37.68], [-3.19, 2.31, 37.67], [-4.67, -1.97, 36.83], [-3.66, 0.86, 35.41], [-1.72, -1.38, 35.41], [-4.67, -1.97, 33.88], [-3.18, 2.3, 33.07], [-5.16, 0.59, 33.07], [-2.69, -0.26, 32.28], [-5.64, -0.85, 30.76], [-3.71, -3.07, 30.78], [-2.71, -0.36, 29.15], [-5.03, 0.56, 28.48], [-3.11, 2.33, 28.53], [-4.68, -1.85, 26.79], [-2.93, 1.07, 26.2], [-1.67, -1.53, 26.22], [-3.68, 4.87, 38.32], [-6.15, 5.73, 37.68], [-4.18, 7.44, 37.67], [-5.66, 3.16, 36.83], [-4.65, 5.99, 35.41], [-2.71, 3.75, 35.41], [-5.65, 3.16, 33.88], [-4.17, 7.44, 33.07], [-6.15, 5.73, 33.07], [-3.68, 4.87, 32.28], [-6.63, 4.28, 30.79], [-4.65, 2.01, 30.79], [-3.78, 4.88, 29.39], [-6.28, 5.69, 28.5], [-4.32, 7.4, 28.4], [-5.65, 3.13, 27.73], [-5.09, 5.97, 26.31], [-3.05, 4.02, 26.37]], "largest_force_eV_per_A": 0.07}, "run_times": ["structure search with the learned potential PET-MAD and D3 (198 atoms): 337 s on 16 vCPUs (AMD EPYC).", "r²SCAN+rVV10 potentials and edges of a bulk crystal in our DFT code (3 atoms): 4 s on 16 vCPUs (AMD EPYC).", "HSE06 band edges of a bulk crystal in our DFT code (3 atoms): 6 s on 16 vCPUs (AMD EPYC).", "r²SCAN+rVV10 relaxation of a slab in our DFT code, 6 runs (72 to 198 atoms): 46 to 2,425 s each on 16 vCPUs (AMD EPYC, Intel Xeon).", "r²SCAN+rVV10 single point of a slab in our DFT code, 2 runs (198 atoms): 310 to 483 s each on 60 vCPUs (AMD EPYC).", "r²SCAN+rVV10 single point of a slab in our DFT code, 3 runs (72 to 126 atoms): 106 to 154 s each on 16 vCPUs (AMD EPYC)."]}